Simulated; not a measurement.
{"step": "CHF2* → CF2* + H*", "face": "Rh(100)", "method": "r²SCAN+rVV10 single points in two plane-wave PAW programs, our DFT code and VASP 6.6.1 (at 600 eV, mostly on its GW or hard potentials, with real-space projectors and from a rough start in RPBE), on a saddle and the minima on its two sides, as rev-vdW-DF2 made them from a learned potential's path. They share the slab of 80 atoms, the k-mesh and the smearing. Both values are without spin, so that they can be compared. rev-vdW-DF2 found no moment at the saddle, though r²SCAN may have a lower, magnetic state. The minima needn't be the lowest states of the reactants and products, and a star marks what is adsorbed. This tests the programs, and says nothing of the functional's own error.", "bonded": {"before": "C to 1 Rh", "top": "C to 2 Rh; H to 1 Rh", "after": "C to 2 Rh; H to 2 Rh"}, "top_above_the_minimum_before_it_eV": {"our DFT code": 0.123, "VASP": 0.124, "difference": "0.001 eV, 0.8% of their mean size"}, "top_above_the_minimum_after_it_eV": {"our DFT code": 0.875, "VASP": 0.875, "difference": "0.000 eV, 0.0% of their mean size"}, "run_times": ["r²SCAN+rVV10 single point on a slab in our DFT code, with a search for lower electronic states, 3 runs (84 atoms): 199 to 247 s each on 16 vCPUs (AMD EPYC, Intel Xeon)."]}